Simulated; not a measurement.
{"reaction": "HfCl4 + HOSiH2OSiH2OH → Hf(OSiH2OSiH2OH)Cl3 + HCl", "site": "HOSiH2OSiH2OH stands for a pair of neighbouring silanols. The surface is silica.", "what": "Exchange. It breaks Hf–Cl and H–O, and makes Hf–O and H–Cl.", "about": "In area-selective deposition, unwanted growth often starts at a few sites or flaws of the surface that should stay bare. This is one first reaction at such a site, of a precursor, a fragment of one, an inhibitor, a co-reactant or a by-product. The second reactant is a small molecule that stands for one site of a surface, and its other groups only cap the bonds that would go on into the solid. It's free in the gas, so it lacks the solid's stiffness, crowding and neighbouring sites, and a cap that bends round and binds can set a value or a trend. Each molecule is taken as a monomer, though some dimerise, as many of Al's do. The entropies and rates are those of two free molecules, so they don't give a chance of sticking to a surface. The reaction was listed by rule, so the same pair may react faster in another way, and its molecules may never have been made. A complex may be held by a cap, and needn't be the lowest. Formulas show which atoms were joined at the start, and no multiple bonds.", "method": {"program": "PySCF 2.15.1, in Gaussian basis sets with density fitting. Elements beyond Kr have scalar-relativistic core potentials, and lighter ones no relativity.", "search": "The learned potential OrbMol-v2 searched each molecule's shapes, conformers and spins. It sought the path from random guesses with the bonds half made, and by drawing the free molecules together, and followed each saddle down on both sides. Isomers of one complex are taken to interconvert freely.", "structures": "The lowest few forms of each molecule and the lowest path's saddles were relaxed in ωB97X-D3(BJ), in def2-TZVP with def2-SVP on C and H. So were that path's intermediates, and the reactants' complex and the deepest one where the potential binds them by over 34 kJ/mol, in one whole spin. That functional also gave the harmonic vibrations (by finite differences), the dipoles, the Mayer bond orders and the Hirshfeld charges, whose free atoms are spherical, spin-restricted Hartree–Fock ones.", "energies": "Single points on those structures in def2-TZVPD, with no counterpoise correction. ωB97M-V is the main method, and each molecule has the spin that is lowest in it. Open shells are unrestricted, and so is a singlet saddle, pair's complex or molecule with a partly filled d shell, where ωB97X-D3(BJ) finds that lower. Those states were tested for stability only in that functional, from which the others start. The d⁰ molecules of Cr, Ru and Os were tested too, unless a doubt says otherwise, but are taken as open shells only where all four functionals prefer that by 8 kJ/mol or more, since exact exchange favours it. Other singlet molecules are restricted and untested. r²SCAN has no exact exchange, and usually puts barriers too low. Spin–orbit coupling is left out, but for the levels of free O, OH and halogen atoms, which are from separate first-order PBE0 runs in our DFT code.", "CCSD(T)": "On restricted Hartree–Fock orbitals with a frozen core, in def2-TZVPP, plus MP2's change on going to def2-QZVPP. It isn't extrapolated to a complete basis. Transition metals' outer s and p shells, and the d shells of Ga to Br and In to I, are correlated in these valence bases with no counterpoise correction, which overbinds their saddles and complexes (by up to 26 kJ/mol, or 39%, in a few tests in MP2).", "thermal_terms": "Ideal gases at 1 bar, of rigid rotors with unscaled harmonic vibrations, each in one conformer. The entropy of modes under about 100 cm⁻¹ is damped by Grimme's formula. All the methods share these terms.", "rates": "Transition-state theory from the free reactants over each saddle, with Eckart's tunnelling. That is in series with their meeting, as hard spheres 5 Å across, and with the products' parting, by detailed balance with such a meeting (or for a single product, with its falling apart at kT/h). They're forward rates, in the limit of high pressure, with any complex in a steady state. An error of 10 kJ/mol changes one eightfold at 300 °C. The shared entropies' error can be tenfold too, and isn't in the spread."}, "known_errors": ["Against measurements on small molecules, ωB97M-V missed three of our five marks. Its reaction enthalpies are off by 7 kJ/mol on average (8%) in 27 cases with no transition metal, which passed, and by 20 (24%) in 14 with one, which missed. Its 16 rates of abstraction are off threefold on average, which passed. Its 12 other rates are off twentyfold, and their changes between like cases by 106%, which missed. The worst are its only two of transition metals: Ti(NMe2)4 with NH3 is ten million times too slow, for no known reason, and Fe(CO)4 with H2, which changes spin, 20,000 times too fast. Its 20 activation energies are off by 7 kJ/mol (42%), which missed. In that order CCSD(T), which lacks that Ti case, is off by 6%, 16%, elevenfold, eightfold and 21%. Four more cases have no calculated rate. Nearly all the rates are of silanes and germanes, and none is of Mo, W, Ru, Rh or Ir, nor of an exchange between centres, a silylation, an addition to an oxo or a transfer of O.", "In 47 random cases with a rate, most of them small, a separate search from other random starts gave one over ten times higher in 1 (2%), by 300,000 times, and over ten times lower in 2.", "DFT refines only the potential's lowest saddle for a stage, unless that fails. ", "No site's model was checked against a measurement on a surface. So a small difference between two sites may be chance."], "molecules": {"HfCl4": {"spin": "singlet", "reacting_bonds": ["Hf–Cl 2.31 Å, order 1.17"], "charges_e": ["Hf +0.66"], "dipole_D": 0.0, "symmetry_number": 12}, "HOSiH2OSiH2OH": {"spin": "singlet", "reacting_bonds": ["H–O 0.97 Å, order 0.93"], "dipole_D": 2.44, "symmetry_number": 1}, "Hf(OSiH2OSiH2OH)Cl3": {"spin": "singlet", "reacting_bonds": ["Hf–O 1.93 Å, order 1.04"], "charges_e": ["Hf +0.69"], "dipole_D": 5.18, "symmetry_number": 1}, "HCl": {"spin": "singlet", "reacting_bonds": ["H–Cl 1.28 Å, order 0.99"], "dipole_D": 1.26, "symmetry_number": 1}}, "reaction_enthalpy_at_298_K_kJ_mol": {"ωB97M-V": -59.1, "PW6B95-D3(BJ)": -53.8, "PBE0-D3(BJ)": -47.9, "r²SCAN-D4": -50.0, "CCSD(T)": -62.1, "range": "14.2 kJ/mol, 26% of their mean size", "signs": "agree"}, "of_which_zero_point_kJ_mol": -7.9, "reaction_entropy_at_298_K_J_mol_K": -36.5, "ωB97M-V_reaction_free_energy_at_1_bar_kJ_mol": {"100 °C": -45.4, "200 °C": -41.7, "300 °C": -38.2, "400 °C": -34.8}, "paths": [{"whole_spin": "singlet", "tries": 224, "path": "The lowest found. A lower one may exist.", "stages": [{"saddle_between": "the reactants' complex and the products' complex, by descents on the potential, whose saddle is like this one", "imaginary_mode_cm-1": "372i", "enthalpy_over_the_free_reactants_at_298_K_kJ_mol": {"ωB97M-V": -68.1, "PW6B95-D3(BJ)": -63.8, "PBE0-D3(BJ)": -61.9, "r²SCAN-D4": -66.5, "CCSD(T)": -70.3, "range": "8.4 kJ/mol, 13% of their mean size", "signs": "agree"}, "of_which_zero_point_kJ_mol": -5.2, "entropy_at_298_K_J_mol_K": -203.3, "parting": ["Hf–Cl 2.72 Å, order 0.46", "H–O 1.44 Å, order 0.19"], "forming": ["Hf–O 2.06 Å, order 0.71", "H–Cl 1.40 Å, order 0.71"], "other_bonds_between_the_two": ["Hf–O 2.32 Å, order 0.35"], "charge_on_the_first_reactants_atoms_e": -0.09, "structure_Å": "Hf 0.00 0.00 0.00; Cl 1.66 0.78 1.54; Cl -1.84 1.46 1.38; Cl 1.21 -0.82 -1.85; Cl -0.63 -1.99 1.05; O 0.50 2.10 -0.85; H 1.16 2.49 -0.26; Si 0.47 2.58 -2.48; H 0.34 4.05 -2.49; H 1.71 2.13 -3.13; O -0.84 1.87 -3.10; Si -1.94 0.72 -2.68; H -1.72 -0.48 -3.51; H -3.29 1.30 -2.86; O -1.71 0.37 -1.09; H -2.17 1.07 0.08"}], "lowest_complexes_found": [{"what": "the reactants' complex", "enthalpy_over_the_free_reactants_at_298_K_kJ_mol": {"ωB97M-V": -128.0, "PW6B95-D3(BJ)": -123.6, "PBE0-D3(BJ)": -114.5, "r²SCAN-D4": -113.8, "range": "14.2 kJ/mol, 12% of their mean size", "signs": "agree"}, "entropy_at_298_K_J_mol_K": -203.6, "parting": ["Hf–Cl 2.43 Å, order 0.90", "H–O 0.97 Å, order 0.89"], "forming": ["Hf–O 2.32 Å, order 0.34", "H–Cl 2.56 Å, order 0.03"], "other_bonds_between_the_two": ["Hf–O 2.32 Å, order 0.34"], "charge_on_the_first_reactants_atoms_e": -0.31}]}], "rates": {"°C": [100, 200, 300, 400], "log10_rate_constant_cm3_per_molecule_and_s": {"ωB97M-V": [-9.6, -9.8, -10.5, -11.2], "PW6B95-D3(BJ)": [-9.6, -10.0, -10.9, -11.6], "PBE0-D3(BJ)": [-9.6, -10.1, -11.0, -11.7], "r²SCAN-D4": [-9.6, -9.8, -10.6, -11.4], "CCSD(T)": [-9.6, -9.7, -10.3, -11.1], "range": [0.0, 0.4, 0.7, 0.6]}, "ωB97M-V_log10_chance_per_collision": [0.0, -0.2, -1.0, -1.8], "ωB97M-V_limited_at_300_°C_by": "a saddle", "ωB97M-V_tunnelling_factor_at_the_highest_saddle": [1.0, 1.0, 1.0, 1.0]}, "doubts": ["Some of these results are doubtful; see the notes after them."], "notes_on_the_results": {"doubts": ["In the product the new group has bent back and binds the metal again (Hf–O 2.34 Å, order 0.30), which lowers its enthalpy and entropy. A surface may not allow that, unless it's by a neighbouring group of the site itself.", "The proton passes straight from the first OH. ", "The highest saddle is also held by another of the model's groups (Hf–O 2.32 Å, order 0.35). Unless that is a neighbouring group of the site itself, a surface may not offer it, so the saddle may lie too low.", "Its highest saddle lies below the free reactants in electronic energy, where transition-state theory overstates the rate. No barrier was sought on the way into the complex before it."]}, "run_times": ["search over shapes, conformers and spins, with the learned potential OrbMol-v2, 4 runs (2 to 14 atoms): 10 to 59 s each on 4 vCPUs (AMD EPYC, Intel Xeon).", "ωB97X-D3(BJ) relaxations and vibrations, and single points in four functionals, in PySCF, 2 runs (5 to 11 atoms): 181 to 267 s each on 8 vCPUs (AMD EPYC).", "ωB97X-D3(BJ) relaxations and vibrations, and single points in four functionals, in PySCF (14 atoms): 1,111 s on 16 vCPUs (AMD EPYC).", "ωB97X-D3(BJ) relaxations and vibrations, and single points in four functionals, in PySCF (2 atoms): 8 s on 4 vCPUs (AMD EPYC).", "search for a reaction's path, with the learned potential OrbMol-v2, 2 runs (16 atoms): 506 to 519 s each on 16 vCPUs (AMD EPYC).", "ωB97X-D3(BJ) saddle search and vibrations, and single points in four functionals, in PySCF (16 atoms): 1,994 s on 16 vCPUs (AMD EPYC).", "ωB97X-D3(BJ) relaxation of a complex, its vibrations, and single points in four functionals, in PySCF (16 atoms): 2,129 s on 16 vCPUs (AMD EPYC).", "CCSD(T) in a triple-zeta basis, and MP2 in that and a quadruple-zeta one, in PySCF, 2 runs (14 to 16 atoms): 4,090 to 10,550 s each on 32 vCPUs (AMD EPYC).", "CCSD(T) in a triple-zeta basis, and MP2 in that and a quadruple-zeta one, in PySCF, 2 runs (5 to 11 atoms): 256 to 599 s each on 8 vCPUs (AMD EPYC).", "CCSD(T) in a triple-zeta basis, and MP2 in that and a quadruple-zeta one, in PySCF (2 atoms): 4 s on 4 vCPUs (AMD EPYC)."]}